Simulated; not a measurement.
{"formula": "Ca2Mn7P4", "space_group": "Pmn2_1", "property": "Bader charges", "method": {"name": "r²SCAN, with Bader's analysis of the density", "program": "our DFT code", "known_error": "In our tests on over 100 crystals, our DFT code's and VASP's mean charges of an element differed by 0.01 e in the median, and by about 0.3 e at most, in perchlorates, where our DFT code's match a calculation with all the electrons."}, "notes": ["Sites are numbered by element in the order of the structure's list, and are given only where an element's atoms differ by 0.05 e or more.", "A Bader charge is not an oxidation state: in a salt it's usually smaller, and in an alloy it also counts how the atoms share the space.", "Our own script averages the atoms' charges, and gives any maximum of the density on a bond between two like atoms of a non-metal or metalloid to those atoms.", "Electrons between the atoms, as in an electride, count as an atom's unless the density has a maximum there.", "The remaining notes are on the crystal's structure and ground state.", "A non-collinear magnetic order, of which none was calculated, may be lower.", "r²SCAN can give a metal moments that are too large, or that the real one lacks, and can choose the wrong order.", "r²SCAN's large moments on Mn made several metals' volumes over 5% too large in our tests."], "values": {"mean_charges_e": {"Ca": 1.37, "Mn": 0.47, "P": -1.51}, "charges_of_unlike_sites_e": {"Mn1": 0.29, "Mn2": 0.37, "Mn3": 0.63, "Mn4": 0.51, "Mn5": 0.31, "Mn6": 0.58, "Mn7": 0.59, "P1": -1.52, "P2": -1.45, "P3": -1.51, "P4": -1.56}, "mean_basin_volumes_Å3": {"Ca": 13.1, "Mn": 13.4, "P": 21.7}}, "structure": {"cell": {"a": 3.81, "b": 9.851, "c": 10.999}, "sites": [["Ca", "2a", 0, 0.0681, 0], ["Ca", "2a", 0, 0.4341, 0.2145], ["Mn", "2a", 0, 0.0959, 0.6824], ["Mn", "2a", 0, 0.1842, 0.4323], ["Mn", "2a", 0, 0.4036, 0.9213], ["Mn", "2a", 0, 0.4358, 0.5124], ["Mn", "2a", 0, 0.7476, 0.0919], ["Mn", "2a", 0, 0.7621, 0.321], ["Mn", "2a", 0, 0.8326, 0.7394], ["P", "2a", 0, 0.0099, 0.2865], ["P", "2a", 0, 0.3394, 0.7129], ["P", "2a", 0, 0.6525, 0.8946], ["P", "2a", 0, 0.6898, 0.5347]], "relaxed_in": "r²SCAN", "starting_structure": "a guess, made by putting other elements into another crystal's structure, and relaxing or resizing it with learned potentials"}, "ground_state": {"method": "r²SCAN", "program": "our DFT code", "energy_above_hull_meV_per_atom": 94, "magnetic_order": "antiferromagnetic"}, "run_times": {"this_property": ["Our DFT code, r²SCAN single point with Bader charges (26 atoms, 240 k-points, spin-polarised): 4.6 min on 16 vCPUs (Intel Xeon)."]}}